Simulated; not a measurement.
{"formula": "Ca2AgSi", "space_group": "R3m", "property": "Bader charges", "method": {"name": "r²SCAN+rVV10, with Bader's analysis of the density", "program": "our DFT code", "known_error": "In our tests on over 100 crystals, our DFT code's and VASP's mean charges of an element differed by 0.01 e in the median, and by about 0.3 e at most, in perchlorates, where our DFT code's match a calculation with all the electrons."}, "notes": ["Sites are numbered by element in the order of the structure's list, and are given only where an element's atoms differ by 0.05 e or more.", "A Bader charge is not an oxidation state: in a salt it's usually smaller, and in an alloy it also counts how the atoms share the space.", "Our own script averages the atoms' charges, and gives any maximum of the density on a bond between two like atoms of a non-metal or metalloid to those atoms.", "Electrons between the atoms, as in an electride, count as an atom's unless the density has a maximum there."], "caution": "The crystal's structure or ground state is in some doubt; see the notes after the results.", "structure": {"cell": {"a": 4.355, "c": 21.579}, "sites": [["Ca", "3a", 0, 0, 0], ["Ca", "3a", 0, 0, 0.1725], ["Ag", "3a", 0, 0, 0.4188], ["Si", "3a", 0, 0, 0.7551]], "relaxed_in": "r²SCAN+rVV10", "starting_structure": "a guess, made by putting other elements into a known structure and scaling its cell"}, "values": {"mean_charges_e": {"Ca": 1.07, "Ag": -1.01, "Si": -1.13}, "charges_of_unlike_sites_e": {"Ca1": 1.18, "Ca2": 0.96}, "mean_basin_volumes_Å3": {"Ca": 27.1, "Ag": 29.8, "Si": 34.1}}, "ground_state": {"method": "r²SCAN+rVV10", "program": "our DFT code", "energy_above_hull_meV_per_atom": 158, "magnetic_order": "ferromagnetic", "kind_of_order_is_decided_in_this_method": false}, "notes_on_the_results": {"notes": ["The remaining notes are on the crystal's structure and ground state.", "Another structure of this formula, one built by analogy with a form of Ca₂AgSn, in space group Fm-3m, lies 85 meV per atom below the crystal.", "The magnetic order is undecided, since a rougher run with opposed spins, which are slight within the atomic spheres, ended near or below parallel spins and wasn't followed up. DFT often gives a metal weak moments that the real one lacks, so this one's may not be real."]}, "run_times": {"this_property": ["Our DFT code, r²SCAN+rVV10 single point with Bader charges (4 atoms, 2,025 k-points, spin-polarised): 45 s on 16 vCPUs (AMD EPYC)."]}}